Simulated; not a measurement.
{"material": "amorphous As₅₃Te₂₉.₆Se₁₇.₄", "family": "chalcogenide glasses", "design": {"Ge": 0, "As": 53, "Sb": 0, "Si": 0, "Ga": 0, "chalcogens": {"Te": 63, "Se": 37}}, "nominal_atomic_percent": {"As": 53, "Te": 29.61, "Se": 17.39}, "method": "One small cell of this glass, which a learned potential quenched from the melt. r²SCAN-D3 in the DFT code relaxed the atoms without spin, in a cell whose volume the potential had set, and HSE06 was run on the result. A gap lies between a cell's highest filled and lowest empty levels at Γ. The gap without tail states leaves about four orbitals per hundred atoms out of each band. The formation energy is from the elements' crystals, with no correction. The quench is many orders of magnitude faster than any real melt's, and the glass has no hydrogen or pores, so a deposited film may be denser or lighter. This composition may crystallise or unmix when it is really melted. In tests r²SCAN-D3 lowered the potential's resting cells by 20 to 75 meV/atom, so the potential's structures are approximate.", "check_against_measurements": "None of these values has been checked against measurements.", "atoms_in_the_cell": {"As": 42, "Se": 14, "Te": 23}, "shows_crystalline_order": false, "formation_energy_ev_per_atom": 0.067, "r2scan_gap_ev": 0.671, "r2scan_gap_without_tail_states_ev": 1.329, "hse06_gap_ev": 0.994, "hse06_gap_without_tail_states_ev": 1.725, "relaxation": {"converged": true, "steps": 23, "energy_change_ev": -2.586, "largest_force_left_ev_per_angstrom": 0.048}, "structure_from_the_learned_potential": {"cubic_cell_side_angstrom": 13.454, "positions_angstrom": {"As": [[0.609, 11.999, 12.876], [11.623, 11.417, 3.415], [3.076, 4.078, 10.474], [10.734, 7.482, 8.986], [12.06, 1.947, 12.748], [9.23, 12.024, 3.753], [1.852, 1.541, 0.614], [2.039, 6.17, 0.626], [2.69, 1.016, 6.342], [12.274, 0.209, 2.537], [5.669, 8.047, 3.372], [9.514, 8.635, 2.105], [11.397, 5.583, 7.477], [7.37, 3.099, 9.185], [5.292, 11.728, 9.914], [3.806, 8.682, 1.849], [11.493, 9.428, 7.568], [4.717, 2.129, 7.359], [7.707, 6.176, 11.6], [2.309, 11.101, 4.376], [2.069, 8.632, 3.71], [3.475, 4.239, 7.992], [10.832, 0.163, 0.515], [8.046, 8.642, 11.232], [7.154, 13.382, 9.69], [10.227, 12.708, 6.93], [10.935, 12.926, 9.327], [0.715, 0.861, 11.972], [5.845, 2.844, 5.253], [1.546, 9.642, 7.376], [1.021, 12.921, 1.697], [9.252, 10.487, 7.452], [11.171, 4.731, 3.674], [10.675, 8.0, 13.402], [4.261, 6.096, 11.415], [13.385, 3.051, 1.111], [12.014, 10.7, 9.658], [1.016, 3.905, 5.185], [4.525, 5.921, 3.898], [9.965, 5.194, 11.333], [7.943, 1.605, 5.786], [0.981, 6.396, 8.959]], "Se": [[12.732, 7.518, 10.326], [2.402, 7.461, 12.089], [3.487, 10.767, 6.445], [2.949, 7.084, 5.305], [8.977, 11.98, 10.401], [12.951, 8.354, 0.815], [0.633, 4.614, 12.879], [9.096, 2.84, 7.522], [2.68, 8.124, 8.85], [10.463, 5.6, 0.223], [12.246, 3.016, 4.97], [13.421, 6.633, 6.733], [11.697, 11.654, 12.879], [2.382, 2.13, 4.233]], "Te": [[4.785, 2.315, 11.404], [1.211, 2.824, 7.663], [6.006, 9.082, 12.895], [6.042, 1.038, 1.27], [6.248, 5.405, 5.827], [5.775, 0.083, 3.854], [13.004, 7.718, 3.277], [7.171, 3.534, 1.753], [4.226, 11.243, 2.53], [5.139, 11.672, 12.54], [7.087, 5.808, 9.066], [12.55, 12.033, 5.806], [6.663, 13.019, 7.107], [8.435, 10.943, 1.481], [8.909, 2.785, 11.348], [9.902, 6.237, 5.438], [3.491, 0.327, 9.935], [4.437, 5.049, 0.402], [8.481, 9.841, 5.058], [6.522, 8.88, 9.137], [0.987, 11.523, 9.162], [7.484, 6.958, 1.808], [9.455, 2.726, 3.146]]}}, "structure_relaxed_by_dft": {"cubic_cell_side_angstrom": 13.454, "positions_angstrom": {"As": [[0.504, 11.647, 13.01], [11.254, 11.385, 3.344], [2.674, 4.117, 10.446], [10.596, 7.553, 8.665], [12.242, 1.707, 12.649], [8.88, 12.005, 3.798], [1.88, 0.973, 0.799], [2.001, 5.832, 0.743], [3.372, 1.096, 6.008], [11.806, 0.059, 2.24], [6.002, 8.294, 3.125], [9.703, 8.824, 2.207], [11.405, 5.528, 7.389], [7.286, 3.022, 9.798], [5.621, 11.485, 9.401], [4.312, 8.637, 1.38], [11.582, 9.418, 7.275], [4.79, 2.489, 7.602], [7.609, 6.267, 11.95], [2.45, 10.755, 4.121], [2.006, 8.366, 3.313], [3.167, 4.307, 7.977], [10.703, 13.424, 0.081], [7.961, 8.749, 11.715], [7.355, 13.32, 9.698], [10.45, 12.795, 6.729], [11.278, 12.917, 9.127], [0.828, 0.437, 12.015], [6.105, 3.412, 5.708], [1.742, 9.703, 7.09], [0.613, 12.543, 1.852], [9.445, 10.645, 7.397], [11.339, 4.08, 3.603], [10.928, 8.119, 0.115], [3.791, 6.271, 11.14], [0.022, 2.576, 1.221], [12.374, 10.674, 9.331], [0.696, 3.653, 5.39], [4.934, 6.149, 3.851], [9.852, 5.263, 11.575], [8.346, 2.367, 6.265], [0.913, 6.543, 8.975]], "Se": [[12.377, 7.266, 10.23], [1.87, 7.31, 12.318], [3.828, 10.434, 6.113], [2.932, 6.962, 4.976], [9.314, 12.032, 10.297], [13.08, 8.348, 1.115], [0.659, 4.232, 13.041], [9.263, 3.047, 8.347], [2.592, 8.292, 8.842], [10.603, 5.708, 0.392], [12.105, 2.389, 5.126], [0.061, 6.57, 6.747], [11.643, 11.402, 12.636], [2.56, 2.537, 4.287]], "Te": [[4.498, 2.6, 11.588], [1.028, 2.788, 7.814], [5.408, 8.993, 12.458], [5.418, 1.693, 1.939], [6.242, 5.983, 6.123], [5.333, 0.322, 4.34], [12.908, 7.964, 3.714], [7.132, 3.765, 2.42], [4.143, 11.161, 2.139], [4.397, 11.783, 11.7], [6.658, 5.648, 9.567], [12.698, 12.042, 5.482], [7.259, 0.026, 7.048], [8.322, 10.927, 1.44], [8.654, 2.963, 12.051], [9.963, 5.755, 5.197], [3.796, 0.484, 9.891], [4.577, 5.293, 0.022], [8.177, 9.921, 5.223], [6.879, 9.09, 9.346], [1.091, 11.875, 8.442], [7.867, 6.969, 1.828], [9.589, 2.373, 2.503]]}}, "run_times": ["a learned potential's quench at 0.5 K/ps in LAMMPS, 4 melts to a run, 4 runs (400 atoms): 6,664 to 7,097 s each on 4 vCPUs (AMD EPYC).", "a learned potential's quench of 6 small cells in LAMMPS (80 atoms): 244 s on 4 vCPUs (AMD EPYC).", "r²SCAN-D3 relaxation, 6 runs (79 to 80 atoms): 168 to 362 s each on 16 vCPUs (AMD EPYC).", "r²SCAN-D3 single point, 6 runs (79 to 80 atoms): 10 to 21 s each on 16 vCPUs (AMD EPYC, Intel Xeon).", "HSE06 single point, 6 runs (79 to 80 atoms): 39 to 60 s each on 16 vCPUs (AMD EPYC, Intel Xeon)."]}